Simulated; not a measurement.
{"material": "amorphous Si₆₂Y₂₇Ta₁₁ oxide", "family": "silicate, aluminate and oxynitride glasses", "design": {"Al": 0, "Mg": 0, "Sr": 0, "La": 0, "Y": 27, "Sc": 0, "Ta": 11, "Ti": 0, "nitrogen": 0}, "nominal_atomic_percent": {"Si": 21.23, "Y": 9.25, "Ta": 3.77, "O": 65.75}, "method": "One small cell of this glass, which a learned potential quenched from the melt. r²SCAN in the DFT code relaxed the atoms without spin, in a cell whose volume the potential had set, and HSE06 was run on the result. A gap lies between a cell's highest filled and lowest empty levels at Γ, so tail and defect states count. The formation energy is from the elements' crystals and O₂ and N₂ molecules, with no correction. The quench is many orders of magnitude faster than any real melt's, and the glass has no hydrogen or pores, so a deposited film may be denser or lighter. This composition may crystallise or unmix when it is really melted.", "check_against_measurements": "None of these values has been checked against measurements.", "atoms_in_the_cell": {"O": 52, "Si": 17, "Ta": 3, "Y": 7}, "shows_crystalline_order": false, "formation_energy_ev_per_atom": -3.134, "r2scan_gap_ev": 4.555, "hse06_gap_ev": 5.693, "relaxation": {"converged": true, "steps": 8, "energy_change_ev": -0.147, "largest_force_left_ev_per_angstrom": 0.045}, "structure_from_the_learned_potential": {"cubic_cell_side_angstrom": 10.419, "positions_angstrom": {"O": [[9.331, 8.443, 1.657], [10.224, 1.472, 7.048], [5.452, 5.898, 0.932], [6.55, 4.82, 7.395], [7.769, 1.689, 0.943], [7.574, 9.134, 3.746], [8.249, 10.109, 6.746], [6.2, 1.711, 3.018], [7.523, 8.106, 8.715], [7.013, 4.001, 1.948], [2.842, 9.333, 8.751], [4.065, 0.354, 2.303], [6.596, 2.853, 9.216], [2.428, 9.553, 0.929], [2.129, 3.784, 0.454], [1.657, 4.243, 8.32], [5.019, 2.806, 6.947], [2.222, 7.738, 5.183], [3.853, 8.102, 2.793], [3.243, 2.156, 9.245], [7.712, 7.303, 5.893], [8.54, 1.07, 9.028], [2.279, 2.142, 6.195], [5.251, 4.737, 4.738], [0.004, 3.815, 4.785], [3.891, 2.446, 3.958], [2.936, 6.677, 0.195], [10.239, 5.682, 6.573], [0.371, 1.33, 4.495], [4.095, 4.691, 9.347], [0.057, 5.184, 1.15], [4.944, 0.171, 4.818], [2.248, 5.14, 2.766], [7.66, 2.336, 6.934], [9.093, 3.535, 9.928], [10.102, 8.635, 4.757], [5.92, 9.549, 10.115], [8.037, 5.807, 0.349], [10.023, 8.919, 9.141], [9.799, 6.249, 3.942], [4.994, 7.142, 9.015], [1.448, 10.01, 6.084], [8.058, 4.809, 5.165], [10.06, 5.842, 9.066], [0.703, 2.97, 2.399], [1.824, 9.696, 3.448], [5.106, 7.216, 5.67], [2.863, 4.905, 5.764], [7.331, 6.558, 2.777], [5.35, 9.224, 7.548], [8.715, 2.408, 3.281], [1.64, 6.945, 7.92]], "Si": [[1.271, 8.98, 4.785], [10.263, 2.626, 3.704], [6.44, 3.201, 7.619], [4.341, 6.099, 10.152], [5.956, 8.488, 8.863], [4.795, 1.135, 3.561], [3.066, 9.428, 2.416], [2.794, 3.676, 9.42], [7.415, 2.489, 2.362], [8.674, 1.115, 7.347], [9.422, 5.08, 10.36], [6.929, 5.584, 1.541], [7.99, 2.363, 9.901], [1.003, 1.179, 5.983], [9.638, 5.167, 5.108], [0.812, 5.56, 7.909], [1.355, 4.331, 1.739]], "Ta": [[6.495, 5.767, 5.756], [3.698, 3.304, 5.643], [8.795, 7.836, 3.314]], "Y": [[8.349, 9.43, 10.35], [1.489, 8.145, 9.948], [3.375, 8.113, 7.084], [6.416, 9.242, 5.57], [3.851, 0.271, 10.015], [9.311, 8.123, 7.241], [3.519, 6.304, 3.981]]}}, "structure_relaxed_by_dft": {"cubic_cell_side_angstrom": 10.419, "positions_angstrom": {"O": [[9.373, 8.381, 1.665], [10.201, 1.489, 7.07], [5.482, 5.89, 0.915], [6.534, 4.85, 7.399], [7.729, 1.696, 0.932], [7.591, 9.174, 3.696], [8.225, 10.131, 6.727], [6.171, 1.767, 2.997], [7.533, 8.104, 8.714], [7.071, 4.032, 1.949], [2.841, 9.278, 8.774], [4.043, 0.392, 2.287], [6.577, 2.885, 9.213], [2.429, 9.538, 0.944], [2.154, 3.784, 0.478], [1.671, 4.225, 8.327], [5.021, 2.812, 6.935], [2.253, 7.758, 5.216], [3.882, 8.147, 2.833], [3.259, 2.148, 9.237], [7.723, 7.336, 5.802], [8.491, 1.067, 9.028], [2.257, 2.132, 6.202], [5.283, 4.721, 4.74], [0.011, 3.793, 4.791], [3.846, 2.504, 3.909], [2.977, 6.689, 0.218], [10.259, 5.65, 6.59], [0.341, 1.309, 4.509], [4.094, 4.69, 9.349], [0.038, 5.131, 1.18], [4.934, 0.247, 4.796], [2.214, 5.166, 2.777], [7.649, 2.363, 6.944], [9.072, 3.525, 9.938], [10.115, 8.645, 4.756], [5.914, 9.539, 10.086], [8.056, 5.831, 0.335], [9.998, 8.926, 9.128], [9.815, 6.248, 3.962], [5.006, 7.137, 9.001], [1.417, 10.018, 6.106], [8.075, 4.798, 5.194], [10.092, 5.82, 9.1], [0.729, 2.936, 2.416], [1.834, 9.696, 3.469], [5.111, 7.199, 5.647], [2.896, 4.879, 5.727], [7.326, 6.579, 2.764], [5.358, 9.19, 7.516], [8.713, 2.39, 3.276], [1.643, 6.922, 7.957]], "Si": [[1.282, 8.983, 4.806], [10.258, 2.612, 3.705], [6.42, 3.231, 7.617], [4.357, 6.098, 10.148], [5.96, 8.487, 8.839], [4.757, 1.19, 3.532], [3.07, 9.444, 2.432], [2.807, 3.663, 9.435], [7.412, 2.511, 2.353], [8.647, 1.129, 7.348], [9.426, 5.062, 10.374], [6.957, 5.604, 1.529], [7.959, 2.368, 9.894], [0.972, 1.177, 5.999], [9.655, 5.159, 5.114], [0.819, 5.538, 7.926], [1.356, 4.312, 1.766]], "Ta": [[6.5, 5.753, 5.728], [3.685, 3.273, 5.631], [8.797, 7.851, 3.339]], "Y": [[8.359, 9.39, 10.36], [1.483, 8.11, 9.991], [3.412, 8.022, 7.127], [6.37, 9.231, 5.499], [3.836, 0.241, 10.027], [9.274, 8.157, 7.207], [3.54, 6.328, 3.965]]}}, "run_times": ["a learned potential's quench at 7 K/ps in LAMMPS, 4 melts to a run, 4 runs (400 atoms): 3,804 to 3,851 s each on 4 vCPUs (AMD EPYC).", "a learned potential's quench of 6 small cells in LAMMPS (79 atoms): 240 s on 4 vCPUs (AMD EPYC).", "r²SCAN relaxation, 6 runs (76 to 79 atoms): 45 to 86 s each on 16 vCPUs (AMD EPYC, Intel Xeon).", "r²SCAN single point, 6 runs (76 to 79 atoms): 6 to 10 s each on 16 vCPUs (AMD EPYC, Intel Xeon).", "HSE06 single point, 6 runs (76 to 79 atoms): 13 to 40 s each on 16 vCPUs (AMD EPYC, Intel Xeon)."]}